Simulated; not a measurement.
{"formula": "Cs2KLuI6", "space_group": "Fm-3m", "property": "effective masses", "method": {"name": "r²SCAN+rVV10 without spin–orbit coupling or phonons, as the bare bands' conductivity masses, averaged over each edge's carriers at 300 K", "program": "The DFT code and BoltzTraP2 26.3.1", "known_error": "In our tests against HSE06 with spin–orbit coupling, r²SCAN's mean masses were 8% off for the electrons of 12 semiconductors and 13% off for the holes of nine, which were mostly too light."}, "notes": ["The distance to the next band is the least at one k-point, among the states within 0.1 eV of the edge.", "Spin–orbit coupling on its heavy atoms can change the masses markedly.", "Spin–orbit coupling splits a degenerate valence top, and in our tests on nine cubic crystals made the holes' density-of-states mass 1.8 times lighter.", "The remaining notes are on the crystal's structure and ground state.", "The gap of a halide in r²SCAN+rVV10 is typically 25 to 35% too narrow, by our tests.", "With spin–orbit coupling a gap in r²SCAN+rVV10 is usually too narrow, so it needn't be nearer the real one than the gap without."], "structure": {"cell": {"a": 12.41}, "sites": [["Cs", "8c", 0.25, 0.25, 0.25], ["K", "4a", 0, 0, 0], ["Lu", "4b", 0.5, 0.5, 0.5], ["I", "24e", 0.263, 0, 0]], "relaxed_in": "r²SCAN+rVV10", "starting_structure": "a guess, made by putting other elements into another crystal's structure, and relaxing or resizing it with learned potentials"}, "values": {"electron_mass_mₑ": 1.1, "electron_density_of_states_mass_mₑ": 4.0, "effective_density_of_conduction_states_at_300_K_per_cm3": 2e+20, "conduction_bottom_at": "Γ", "distance_to_the_next_conduction_band_eV": 0.0, "hole_mass_mₑ": 1.6, "hole_density_of_states_mass_mₑ": 6.0, "effective_density_of_valence_states_at_300_K_per_cm3": 3.6e+20, "valence_top_at": "Γ", "distance_to_the_next_valence_band_eV": 0.0}, "ground_state": {"method": "r²SCAN+rVV10", "program": "dft", "energy_above_hull_meV_per_atom": 39, "magnetic_order": "none"}, "notes_on_the_results": {"notes": ["Three bands meet at the conduction bottom, to within 5 meV.", "Three bands meet at the valence top, to within 5 meV."]}, "run_times": {"this_property": ["r²SCAN+rVV10 single point with band energies, 2 runs (10 atoms, 3×3×3 k-mesh): 11 s (bands at 1 k-point) and 13 s (bands at 10 k-points) on 4 vCPUs (Intel Xeon).", "r²SCAN+rVV10 single point with band energies, 5 runs (10 atoms, 3×3×3 k-mesh): from 9 s (bands at 57 k-points) to 47 s (bands at 320 k-points) on 16 vCPUs (Intel Xeon), summing to 2.0 min.", "BoltzTraP2, band interpolation and Boltzmann transport (10 atoms, 10 bands, 260 irreducible k-points): 6 s on 4 vCPUs (AMD EPYC).", "Together these used 35 vCPU-minutes."]}}